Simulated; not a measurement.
{"formula": "RaPtCl5", "space_group": "C2/c", "property": "effective masses", "method": {"name": "r²SCAN+rVV10 without spin–orbit coupling or phonons, as the bare bands' conductivity masses, averaged over each edge's carriers at 300 K", "program": "The DFT code and BoltzTraP2 26.3.1", "known_error": "We have no test on magnets, whose masses depend strongly on the functional."}, "notes": ["A carrier's mass is the harmonic mean over directions.", "The distance to the next band is the least at one k-point, among the states within 0.1 eV of the edge.", "Spin–orbit coupling on its heavy atoms can change the masses markedly.", "Spin–orbit coupling splits a degenerate valence top, and can make the holes' density-of-states mass lighter.", "The moments are held in their order, which a real crystal may have lost at 300 K. Another order, even of nearly the same energy, can halve or double a heavy mass.", "Values are capped at 50 mₑ. A heavier mass is only rough, and the interpolation's noise can make it far too light.", "The remaining notes are on the crystal's structure and ground state.", "Nearly all the compounds of Ra from which the hull is built are copies of like elements' compounds, so a missing competing phase is likelier than usual.", "The ground state leaves out spin–orbit coupling, which may narrow its gap.", "r²SCAN+rVV10 can choose the wrong magnetic order, or give one to a crystal that really has none."], "caution": "Some of these results are doubtful; see the notes after them.", "values": {"electron_mass_mₑ": 0.12, "electron_masses_by_direction_mₑ": {"along c": 0.04, "along b": 7.7, "normal to the bc plane": "over 50"}, "electron_density_of_states_mass_mₑ": 1.8, "effective_density_of_conduction_states_at_300_K_per_cm3": 6.2e+19, "distance_to_the_next_conduction_band_of_its_spin_eV": 0.0, "hole_mass_mₑ": 0.1, "hole_masses_by_direction_mₑ": {"along c": 0.035, "along b": 9.1, "normal to the bc plane": "over 50"}, "hole_density_of_states_mass_mₑ": 2.5, "effective_density_of_valence_states_at_300_K_per_cm3": 9.6e+19, "distance_to_the_next_valence_band_of_its_spin_eV": 0.0}, "structure": {"cell": {"a": 11.416, "b": 6.651, "c": 10.468, "beta": 115.52}, "sites": [["Ra", "4e", 0, 0.4973, 0.25], ["Pt", "4a", 0, 0, 0], ["Cl", "4e", 0, 0.9886, 0.25], ["Cl", "8f", 0.1334, 0.2802, 0.5578], ["Cl", "8f", 0.1748, 0.2164, 0.1002]], "relaxed_in": "r²SCAN+rVV10", "starting_structure": "a guess, made by putting other elements into another crystal's structure, with its cell estimated from like compounds, by learned potentials and a fit to DFT's volumes"}, "ground_state": {"method": "r²SCAN+rVV10", "program": "dft", "energy_above_hull_meV_per_atom": 3, "magnetic_order": "antiferromagnetic"}, "notes_on_the_results": {"notes": ["Electrons: 0.040 mₑ along c, 7.70 along b and 110 normal to the bc plane, with a harmonic mean of 0.12. Their density-of-states mass, with all bands and valleys, is 1.83 mₑ. At the edge's own wavevector, the next band of its spin lies 0.02 eV higher. Among the states within 0.1 eV of the edge, that vertical distance falls to zero.", "Holes: 0.035 mₑ along c, 9.05 along b and 290 normal to the bc plane, with a harmonic mean of 0.10. Their density-of-states mass, with all bands and valleys, is 2.45 mₑ. Two bands of one spin meet at the edge, to within 5 meV.", "The gap of these bands, 0.37 eV, is well under HSE06's, 0.76, so a light band's mass is probably too light.", "The magnetic cell is twice as large as the crystal's primitive cell. That folds the bands, so the next band can be the same one, brought from another wavevector.", "The remaining notes are on the crystal's structure and ground state.", "The crystal's strongest bonds, judged by their lengths, formed layers before its relaxation, and now form a three-dimensional network.", "In r²SCAN+rVV10, a gap as narrow as this crystal's is often half the real one, or less."]}, "run_times": {"this_property": ["r²SCAN+rVV10 single point with band energies, 6 runs (28 atoms, 144 k-points, spin-polarised): from 3.2 min (bands at 30 k-points) to 9.7 min (bands at 235 k-points) on 16 vCPUs, summing to 43 min.", "BoltzTraP2, band interpolation and Boltzmann transport (28 atoms, 8 bands, 656 irreducible k-points): 13 s on 4 vCPUs (Intel Xeon).", "Together these used 11 vCPU-hours."]}}